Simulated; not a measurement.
{"reaction": "Ru(CH2CHCH2)2 + N2O → RuO(CH2CHCH2)2 + N2", "what": "Oxidation in the gas: N2O gives its O to the metal.", "abbreviations": {"CH2CHCH2": "allyl"}, "about": "One reaction of two uncharged molecules in the gas. The first is a precursor for atomic layer or chemical vapour deposition, a fragment of one or the product of its earlier exchanges, and the other a co-reactant, etchant, by-product or radical that it may meet. Such reactions run where doses overlap, and are only analogues of those on a surface. The reaction was listed by rule, so the same pair may react faster in another way, and its molecules may never have been made. Each is taken as a monomer, though some, such as BH3 and many of Al's, dimerise. Formulas show which atoms are joined, and no multiple bonds.", "method": {"program": "PySCF 2.15.1, in Gaussian basis sets with density fitting. Elements beyond Kr have scalar-relativistic core potentials, and lighter ones no relativity.", "search": "The learned potential OrbMol-v2 searched each molecule's shapes, conformers and spins. It sought the path from random guesses with the bonds half made, and by drawing the free molecules together, and followed each saddle down on both sides. Isomers of one complex are taken to interconvert freely.", "structures": "The lowest few forms of each molecule and the lowest path's saddles were relaxed in ωB97X-D3(BJ), in def2-TZVP with def2-SVP on C and H. So were that path's intermediates, and the reactants' complex and the deepest one where the potential binds them by over 34 kJ/mol, in one whole spin. That functional also gave the harmonic vibrations (by finite differences), the dipoles, the Mayer bond orders and the Hirshfeld charges, whose free atoms are spherical, spin-restricted Hartree–Fock ones.", "energies": "Single points on those structures in def2-TZVPD, with no counterpoise correction. ωB97M-V is the main method, and each molecule has the spin that is lowest in it. Open shells are unrestricted, and so is a singlet saddle, pair's complex or molecule with a partly filled d shell, where ωB97X-D3(BJ) finds that lower. Those states were tested for stability only in that functional, from which the others start. The d⁰ molecules of Cr, Ru and Os were tested too, unless a doubt says otherwise, but are taken as open shells only where all four functionals prefer that by 8 kJ/mol or more, since exact exchange favours it. Other singlet molecules are restricted and untested. r²SCAN has no exact exchange, and usually puts barriers too low. Spin–orbit coupling is left out, but for the levels of free O, OH and halogen atoms, which are from separate first-order PBE0 runs in our DFT code.", "CCSD(T)": "On restricted Hartree–Fock orbitals with a frozen core, in def2-TZVPP, plus MP2's change on going to def2-QZVPP. It isn't extrapolated to a complete basis. Transition metals' outer s and p shells, and the d shells of Ga to Br and In to I, are correlated in these valence bases with no counterpoise correction, which overbinds their saddles and complexes (by up to 26 kJ/mol, or 39%, in a few tests in MP2).", "thermal_terms": "Ideal gases at 1 bar, of rigid rotors with unscaled harmonic vibrations, each in one conformer. The entropy of modes under about 100 cm⁻¹ is damped by Grimme's formula. All the methods share these terms."}, "known_errors": ["Against measurements on small molecules, ωB97M-V missed three of our five marks. Its reaction enthalpies are off by 7 kJ/mol on average (8%) in 27 cases with no transition metal, which passed, and by 20 (24%) in 14 with one, which missed. Its 16 rates of abstraction are off threefold on average, which passed. Its 12 other rates are off twentyfold, and their changes between like cases by 106%, which missed. The worst are its only two of transition metals: Ti(NMe2)4 with NH3 is ten million times too slow, for no known reason, and Fe(CO)4 with H2, which changes spin, 20,000 times too fast. Its 20 activation energies are off by 7 kJ/mol (42%), which missed. In that order CCSD(T), which lacks that Ti case, is off by 6%, 16%, elevenfold, eightfold and 21%. Four more cases have no calculated rate. Nearly all the rates are of silanes and germanes, and none is of Mo, W, Ru, Rh or Ir, nor of an exchange between centres, a silylation, an addition to an oxo or a transfer of O.", "In 47 random cases with a rate, most of them small, a separate search from other random starts gave one over ten times higher in 1 (2%), by 300,000 times, and over ten times lower in 2.", "DFT refines only the potential's lowest saddle for a stage, unless that fails. "], "molecules": {"Ru(CH2CHCH2)2": {"spin": "singlet", "other_spins_over_it_kJ_mol": {"triplet": {"ωB97M-V": 5.4, "PW6B95-D3(BJ)": 14.0, "PBE0-D3(BJ)": 3.5, "r²SCAN-D4": 4.9}}, "charges_e": ["Ru +0.36"], "dipole_D": 0.32, "symmetry_number": 2}, "N2O": {"spin": "singlet", "charges_e": ["N +0.22"], "dipole_D": 0.16, "symmetry_number": 1}, "RuO(CH2CHCH2)2": {"spin": "singlet", "other_spins_over_it_kJ_mol": {"triplet": {"ωB97M-V": 28.1, "PW6B95-D3(BJ)": 30.4, "PBE0-D3(BJ)": 25.5, "r²SCAN-D4": 25.8}}, "charges_e": ["Ru +0.51"], "dipole_D": 4.2, "symmetry_number": 1}, "N2": {"spin": "singlet", "dipole_D": 0.0, "symmetry_number": 2}}, "reaction_enthalpy_at_298_K_kJ_mol": {"ωB97M-V": -215.1, "PW6B95-D3(BJ)": -197.9, "PBE0-D3(BJ)": -185.9, "r²SCAN-D4": -217.5, "CCSD(T)": -262.6, "range": "76.7 kJ/mol, 36% of their mean size", "signs": "agree"}, "of_which_zero_point_kJ_mol": -0.8, "ωB97M-V_reaction_free_energy_at_1_bar_kJ_mol": {"100 °C": -214.5, "200 °C": -214.1, "300 °C": -213.8, "400 °C": -213.3}, "doubts": ["N2O's saddles are easily missed. In 49 such reactions of carbonyls, half as many tries again raised three rates (6%) by two to six powers of ten, so a far faster path may exist."], "run_times": ["search over shapes, conformers and spins, with the learned potential OrbMol-v2, 4 runs (2 to 18 atoms): 12 to 210 s each on 4 vCPUs (AMD EPYC, Intel Xeon).", "ωB97X-D3(BJ) relaxations and vibrations, and single points in four functionals, in PySCF, 2 runs (17 to 18 atoms): 1,658 to 2,704 s each on 8 vCPUs (AMD EPYC, Intel Xeon).", "ωB97X-D3(BJ) relaxations and vibrations, and single points in four functionals, in PySCF, 2 runs (2 to 3 atoms): 9 to 39 s each on 4 vCPUs (AMD EPYC).", "search for a reaction's path, with the learned potential OrbMol-v2, 3 runs (20 atoms): 1,008 to 1,638 s each on 16 vCPUs (AMD EPYC, Intel Xeon).", "ωB97X-D3(BJ) saddle search and vibrations, and single points in four functionals, in PySCF (20 atoms): 8,624 s on 8 vCPUs (Intel Xeon).", "ωB97X-D3(BJ) relaxation of a complex, its vibrations, and single points in four functionals, in PySCF (20 atoms): 2,294 s on 8 vCPUs (Intel Xeon).", "CCSD(T) in a triple-zeta basis, and MP2 in that and a quadruple-zeta one, in PySCF, 3 runs (17 to 20 atoms): 75 to 5,656 s each on 32 vCPUs (AMD EPYC).", "CCSD(T) in a triple-zeta basis, and MP2 in that and a quadruple-zeta one, in PySCF, 2 runs (2 to 3 atoms): 11 to 19 s each on 4 vCPUs (AMD EPYC)."]}